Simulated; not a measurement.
{"step": "AlH2(N(CH3)2)* → AlH(N(CH3)2)* + H*", "face": "Ni₂Al₃(10-11)", "method": "r²SCAN+rVV10 single points in two plane-wave PAW programs, our DFT code and VASP 6.6.1 (at 600 eV, mostly on its GW or hard potentials, with real-space projectors and from a rough start in RPBE), on a saddle and the minima on its two sides, as rev-vdW-DF2 made them from a learned potential's path. They share the slab of 90 atoms, the k-mesh and the smearing. Both values are without spin, so that they can be compared. rev-vdW-DF2 found no moment at the saddle, though r²SCAN may have a lower, magnetic state. The minima needn't be the lowest states of the reactants and products, and a star marks what is adsorbed. This tests the programs, and says nothing of the functional's own error.", "bonded": {"before": "Al to 4 Al; N to 1 Al; H to 1 Al", "top": "Al to 4 Al; N to 1 Al; H to 1 Al", "after": "Al to 4 Al; N to 1 Al; H to 2 Al"}, "top_above_the_minimum_before_it_eV": {"our DFT code": 0.271, "VASP": 0.276, "difference": "0.005 eV, 1.8% of their mean size"}, "top_above_the_minimum_after_it_eV": {"our DFT code": 0.157, "VASP": 0.157, "difference": "0.000 eV, 0.0% of their mean size"}, "run_times": ["r²SCAN+rVV10 single point on a slab in our DFT code, with a search for lower electronic states, 3 runs (102 atoms): 145 to 398 s each on 16 vCPUs (AMD EPYC, Intel Xeon)."]}